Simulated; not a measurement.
{"material": "P4₂/mnm MoO₂(100) on Fm-3m K₂Se(111)", "family": "metals on semiconductors and insulators", "design": {"substrate": "K2Se", "film": "MoO2 P4_2/mnm", "fit": 1}, "method": "One abrupt interface between two stoichiometric slabs in vacuum, at 0 K, with the film strained to the substrate. Each crystal was relaxed beforehand in r²SCAN+rVV10 in VASP. The learned potential PET-MAD ranked its faces and endings, and with D3 chose the arrangement, and but for a ferromagnet set the film's thinning and inner displacements and each slab's far face, which DFT holds as they are. r²SCAN+rVV10 in our DFT code (PAW, 480 eV, dipole correction) relaxed up to 6 Å on each side of the interface, and the same atoms of each slab alone, for up to three pairs of endings. The values are those of the pair with the highest work of separation less what its two cuts cost in the potential. Band edges are those of the unstrained bulk crystals in HSE06, plus any spin–orbit shift from r²SCAN in VASP, lined up by the atoms' potentials in each slab's middle, and followed to the interface along any field there.", "check_against_measurements": {"summary": "The barriers were compared with published measurements on 249 pairs, whatever face was measured and with a pair's two barriers related by its measured gap, and were 0.45 eV off for electrons and 0.53 for holes (root mean square), with the largest misses on wide gaps. Their differences between two substrates under one metal beat predicting none, though for electrons only narrowly without the gaps of over 5 eV, but those between two metals on one substrate didn't: they were 0.44 eV off against 0.38, though 70% of those measured at 0.2 eV or more had the right sign. The works were compared with those of 62 pairs, mostly from liquid drops on ceramics or glass and then raised by 28% (the median by which the solid metals' calculated surface energies exceed their liquids' measured surface tensions), and were 0.76 J/m² too high on average, most of all on nitrides, SiC and diamond, and their differences were worse than predicting none (1.04 against 0.54 J/m²). The dipole is unchecked. Where two metals' barriers were calculated to differ by 0.65 eV or more, the measured difference was typically a third of that, so a ranking of metals is the calculation's, and may not hold in real contacts. The 25 electron barriers that were calculated at 0.6 eV or less, with 1.5 eV or more for holes, were 0.5 eV too low on average. About a fifth of the library was added after this comparison: most of its magnets, ordered alloys and semimetals, every crystal of over 24 atoms, and those with Pr, Nd or a noble gas. Eleven electron barriers with those metals, seven of them Cr's, were then 0.77 eV off, or 0.43 without Cr on BN, which was 2.2 eV too low. Three more were stopped unfinished.", "properties": {"electron barrier": {"bar": "missed, with an error in a change of substrate of 0.63 eV, against a bar of 0.40 and 1.31 for predicting no change", "least_change_taken_as_resolved": "0.65 eV"}, "hole barrier": {"bar": "missed, with an error in a change of substrate of 0.80 eV, against a bar of 0.40 and 1.71 for predicting no change", "least_change_taken_as_resolved": "0.8 eV"}}, "failed": {"a barrier's change between two metals on one substrate": "an error of 0.44 eV, against a bar of 0.40 and 0.38 for predicting no change", "work of separation": "an error in a change of 1.04 J/m², against a bar of 0.45 and 0.54 for predicting no change"}}, "warnings": ["Nothing tests whether the two crystals would react, or whether this interface could be grown. Other faces, endings or oxygen contents can give very different values."], "caution": "Some of these results are doubtful; see the notes after them.", "substrate": {"formula": "K2Se", "space_group": "Fm-3m", "lattice_lengths_A": [7.636, 7.636, 7.636], "face": "(111)", "cells_in_the_ending": 1, "outer_planes_before_relaxing": "K, Se at 1.1 Å, K at 2.2 Å", "hse06_gap_eV": 2.96, "spin_orbit_coupling_included": true, "bare_ionisation_energy_eV": 3.83, "bare_electron_affinity_eV": 0.87}, "film": {"formula": "MoO2", "space_group": "P4_2/mnm", "lattice_lengths_A": [4.912, 4.912, 2.706], "face": "(100)", "cells_in_the_ending": 1, "outer_planes_before_relaxing": "O, Mo at 1.1 Å, O at 2.1 Å, O at 2.5 Å", "bare_work_function_eV": 6.26}, "fit": "2 cells of MoO₂(100) on 1 of K₂Se(111), with [01-1] along [10-1], in 25.2 Å² and 45 atoms; the film is strained by −0.2% and −4.8% in the plane and +3.3% along its normal", "values": {"electron_barrier_eV": 2.54, "hole_barrier_eV": 0.42, "work_of_separation_J_per_m2": 0.48, "shortest_distance_across_A": 2.72, "interface_dipole_eV": 2.84}, "standard_errors": {}, "definitions": {"electron_barrier_eV": "The substrate's conduction edge less the Fermi level.", "hole_barrier_eV": "The Fermi level less the substrate's valence edge.", "work_of_separation_J_per_m2": "The energy to part the interface into two relaxed slabs, with the film still strained.", "shortest_distance_across_A": "The shortest distance between an atom of the substrate and one of the film.", "interface_dipole_eV": "How far joining raises the film's levels against the substrate's, from where a common vacuum level puts them."}, "search": ["the learned potential PET-MAD, with D3's dispersion, relaxed 32 placings, and has a work of separation of 0.55 J/m² for this one", "K₂Se ends, before relaxing and in one cell of its face, in K, Se at 1.1 Å, K at 2.2 Å", "MoO₂ ends, before relaxing and in one cell of its face, in O, Mo at 1.1 Å, O at 2.1 Å, O at 2.5 Å"], "other_endings": [], "bonding": "shortest distance across 2.72 Å (O–K, the film's atom first); contacts within 1.17 times their covalent radii and 0.7 Å of both atoms' shortest: O–K 7.9 per nm² at 2.72–2.74 Å", "structure": {"cell_A": [[5.4, 0.0, 0.0], [-2.7, 4.676, 0.0], [0.0, 0.0, 50.4]], "symbols": "K Se K K Se K K Se K K Se K K Se K O Mo O O Mo O O Mo O O Mo O O Mo O O Mo O O Mo O O Mo O O Mo O O Mo O", "substrate_atoms": 15, "positions_from_the_learned_potential_A": [[2.7, 1.56, 7.59], [0.0, 3.12, 8.67], [0.01, 0.01, 9.8], [-0.0, 3.12, 11.99], [-0.0, 0.0, 13.09], [2.7, 1.56, 14.19], [-0.0, 0.0, 16.4], [2.7, 1.56, 17.5], [-0.0, 3.12, 18.6], [2.7, 1.56, 20.8], [0.0, 3.12, 21.91], [0.01, 0.0, 23.08], [-0.01, 3.07, 25.35], [2.68, 4.62, 26.27], [2.64, 1.46, 27.79], [0.64, 2.01, 42.81], [1.5, 0.94, 41.48], [3.18, 0.35, 40.61], [0.42, 0.32, 40.1], [4.21, 0.95, 38.97], [1.25, 3.92, 37.97], [-0.09, 1.58, 37.54], [1.5, 0.94, 36.47], [3.13, 0.3, 35.43], [0.46, 0.36, 34.96], [4.23, 0.82, 33.97], [1.16, 3.84, 32.86], [-0.28, 1.43, 32.21], [1.51, 1.02, 31.52], [2.56, 0.01, 30.24], [-0.71, 4.35, 42.81], [0.15, 3.28, 41.48], [1.83, 2.69, 40.61], [-0.93, 2.66, 40.1], [2.86, 3.29, 38.97], [2.6, 1.58, 37.97], [-1.44, 3.92, 37.54], [0.15, 3.28, 36.47], [1.76, 2.69, 35.43], [-0.96, 2.63, 34.87], [2.79, 3.39, 33.96], [2.57, 1.6, 32.92], [-1.54, 3.88, 32.25], [0.18, 3.19, 31.45], [1.09, 2.22, 30.06]], "relaxed_positions_A": [[2.7, 1.56, 7.59], [0.0, 3.12, 8.67], [0.01, 0.01, 9.8], [0.0, 3.12, 11.99], [0.0, 0.0, 13.09], [2.7, 1.56, 14.19], [0.0, 0.0, 16.4], [2.7, 1.56, 17.5], [0.0, 3.12, 18.6], [2.7, 1.56, 20.8], [0.0, 3.12, 21.91], [-0.01, -0.0, 23.03], [-0.06, 3.09, 25.28], [2.63, 4.65, 26.32], [2.58, 1.51, 27.73], [0.76, 2.04, 42.61], [1.62, 0.97, 41.28], [3.29, 0.38, 40.42], [0.54, 0.35, 39.91], [4.33, 0.98, 38.78], [1.37, 3.94, 37.77], [0.02, 1.61, 37.35], [1.62, 0.97, 36.27], [3.27, 0.34, 35.25], [0.59, 0.38, 34.75], [4.35, 0.84, 33.76], [1.18, 3.84, 32.72], [-0.21, 1.44, 31.95], [1.61, 0.97, 31.37], [2.58, -0.0, 30.0], [-0.59, 4.37, 42.61], [0.27, 3.31, 41.28], [1.94, 2.72, 40.42], [-0.81, 2.69, 39.91], [2.98, 3.32, 38.78], [2.72, 1.61, 37.77], [-1.33, 3.95, 37.35], [0.27, 3.31, 36.27], [1.89, 2.72, 35.25], [-0.85, 2.66, 34.66], [2.87, 3.41, 33.76], [2.66, 1.57, 32.78], [-1.59, 3.83, 31.95], [0.19, 3.27, 31.3], [1.26, 2.29, 30.0]], "largest_force_eV_per_A": 0.067}, "notes_on_the_results": {"known_limit": "Against measurements of liquid metals on crystals with a gap, this method's works of separation did worse than predicting no change. They are those of ideal, clean faces, and can be many times the measured ones, above all on diamond, SiC and nitrides. A slab of a rutile whose metal atoms tend to pair can relax into the paired form, as MoO₂'s did throughout in one case, and the output doesn't test for that. Our DFT code often warns that a k-mesh, which is shifted off Γ, lacks the crystal's symmetry. For 107 bulk crystals with that warning, the HSE06 gaps were within 0.1 eV of VASP's. Its effect on the slabs is untested."}, "run_times": ["structure search with the learned potential PET-MAD and D3 (45 atoms): 95 s on 16 vCPUs (AMD EPYC).", "r²SCAN+rVV10 potentials and edges of a bulk crystal in our DFT code (3 atoms): 5 s on 16 vCPUs (AMD EPYC).", "HSE06 band edges of a bulk crystal in our DFT code (3 atoms): 11 s on 16 vCPUs (AMD EPYC).", "r²SCAN+rVV10 relaxation of a slab in our DFT code, 3 runs (15 to 45 atoms): 11 to 503 s each on 16 vCPUs (AMD EPYC, Intel Xeon).", "r²SCAN+rVV10 single point of a slab in our DFT code, 3 runs (15 to 45 atoms): 30 to 288 s each on 16 vCPUs (AMD EPYC, Intel Xeon)."]}